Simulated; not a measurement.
{"material": "P2₁3 RhSi(100) on I23 Bi₁₂SiO₂₀(100)", "family": "metals on semiconductors and insulators", "design": {"substrate": "Bi12SiO20", "film": "RhSi", "fit": 1}, "method": "One abrupt interface between two stoichiometric slabs in vacuum, at 0 K, with the film strained to the substrate. Indices are on the axes of each space group's standard setting. Each crystal was relaxed beforehand in r²SCAN+rVV10 in VASP. The learned potential PET-MAD ranked its faces and endings, and with D3 chose the arrangement, and but for magnetic metals and some other magnets set the film's thinning and inner displacements and each slab's far face, which DFT holds as they are. r²SCAN+rVV10 in our DFT code (PAW, 480 eV, dipole correction) relaxed up to 6 Å on each side of the interface, and the same atoms of each slab alone, for up to three pairs of endings. The values are those of the pair with the highest work of separation less the cost of its two cuts, which is the potential's less what the bare slabs gain in DFT. Band edges are those of the unstrained bulk crystals in HSE06, plus any spin–orbit shift, lined up by the atoms' potentials in each slab's middle, and followed to the interface along any field there. The spin–orbit shifts of Bi₁₂SiO₂₀ are HSE06's own, on that build. They're how far the whole zone's edges move, against the mean potential, when the coupling is turned on.", "check_against_measurements": {"summary": "The barriers were compared with published measurements on 249 pairs, whatever face was measured and with a pair's two barriers related by its measured gap, and were 0.45 eV off for electrons and 0.53 for holes (root mean square), with the largest misses on wide gaps. Their differences between two substrates under one metal beat predicting none, though for electrons only narrowly without the gaps of over 5 eV, but those between two metals on one substrate didn't: they were 0.44 eV off against 0.38, though 70% of those measured at 0.2 eV or more had the right sign. The works were compared with those of 62 pairs, mostly from liquid drops on ceramics or glass and then raised by 28% (the median by which the solid metals' calculated surface energies exceed their liquids' measured surface tensions), and were 0.76 J/m² too high on average, most of all on nitrides, SiC and diamond, and their differences were worse than predicting none (1.04 against 0.54 J/m²). The dipole is unchecked. Where two metals' barriers were calculated to differ by 0.65 eV or more, the measured difference was typically a third of that, so a ranking of metals is the calculation's, and may not hold in real contacts. The 25 electron barriers that were calculated at 0.6 eV or less, with 1.5 eV or more for holes, were 0.5 eV too low on average. About a fifth of the library was added after this comparison: most of its magnets, ordered alloys and semimetals, every crystal of over 24 atoms, and those with Pr, Nd or a noble gas. Eleven electron barriers with those metals, seven of them Cr's, were then 0.77 eV off, or 0.43 without Cr on BN, which was 2.2 eV too low. Three more were stopped unfinished.", "properties": {"electron barrier": {"bar": "missed, with an error in a change of substrate of 0.63 eV, against a bar of 0.40 and 1.31 for predicting no change", "least_change_taken_as_resolved": "0.65 eV"}, "hole barrier": {"bar": "missed, with an error in a change of substrate of 0.80 eV, against a bar of 0.40 and 1.71 for predicting no change", "least_change_taken_as_resolved": "0.8 eV"}}, "failed": {"a barrier's change between two metals on one substrate": "an error of 0.44 eV, against a bar of 0.40 and 0.38 for predicting no change", "work of separation": "an error in a change of 1.04 J/m², against a bar of 0.45 and 0.54 for predicting no change"}}, "known_limit": "Against measurements of liquid metals on crystals with a gap, this method's works of separation did worse than predicting no change. They are those of ideal, clean faces, and can be many times the measured ones, above all on diamond, SiC and nitrides.", "warnings": ["Only those faces of Bi₁₂SiO₂₀ that have small cells were tried, so it may have one of lower energy.", "Nothing tests how far the two crystals would react in time, or whether this interface could be grown. Other faces, endings or oxygen contents can give very different values."], "caution": "Some of these results are doubtful; see the notes after them.", "substrate": {"formula": "Bi12SiO20", "space_group": "I23", "lattice_lengths_A": [10.07, 10.07, 10.07], "face": "(100)", "cells_in_the_ending": 1, "outer_planes_before_relaxing": "O₂, Bi₄SiO₄ at 1.0 Å, O₂ at 1.9 Å, O₂ at 2.3 Å", "on_the_relaxed_bare_face": "each element's outermost atom lies at a depth of 0.0 Å for O, 0.7 Å for Bi and 0.8 Å for Si", "hse06_gap_eV": 3.2, "r2scan_rvv10_gap_without_spin_orbit_coupling_eV": 2.82, "spin_orbit_coupling_included": true, "bare_ionisation_energy_eV": 6.61, "bare_electron_affinity_eV": 3.41}, "film": {"formula": "RhSi", "space_group": "P2_13", "lattice_lengths_A": [4.678, 4.678, 4.678], "face": "(100)", "cells_in_the_ending": 1, "outer_planes_before_relaxing": "RhSi, RhSi at 0.9 Å, RhSi at 2.3 Å", "on_the_relaxed_bare_face": "each element's outermost atom lies at a depth of 0.0 Å for Rh and 0.0 Å for Si", "note": "The lattice lengths are the unstrained crystal's, and the bare levels the strained film's.", "bare_work_function_eV": 4.61}, "fit": "5 cells of RhSi(100) on 1 of Bi₁₂SiO₂₀(100), with [02-1] along [001], in 101.4 Å² and 232 atoms; the film is strained by −3.7% and −3.7% in the plane and +6.1% along its normal", "values": {"electron_barrier_eV": 0.77, "hole_barrier_eV": 2.43, "work_of_separation_J_per_m2": 1.3, "shortest_distance_across_A": 1.73, "interface_dipole_eV": 0.43}, "standard_errors": {}, "definitions": {"electron_barrier_eV": "The substrate's conduction edge less the Fermi level.", "hole_barrier_eV": "The Fermi level less the substrate's valence edge.", "work_of_separation_J_per_m2": "The energy to part the interface into two relaxed slabs, with the film still strained.", "shortest_distance_across_A": "The shortest distance between an atom of the substrate and one of the film.", "interface_dipole_eV": "How far joining raises the film's levels against the substrate's, from where a common vacuum level puts them."}, "search": ["the learned potential PET-MAD, with D3's dispersion, relaxed 64 placings of 2 pairs of endings, and has a work of separation of 1.42 J/m² for this one", "Bi₁₂SiO₂₀ ends, before relaxing and in one cell of its face, in O₂, Bi₄SiO₄ at 1.0 Å, O₂ at 1.9 Å, O₂ at 2.3 Å", "RhSi ends, before relaxing and in one cell of its face, in RhSi, RhSi at 0.9 Å, RhSi at 2.3 Å", "RhSi is chiral, and the search may have laid it in either hand"], "other_endings": ["in the same DFT with Bi₁₂SiO₂₀ ending in O₂, Bi₄O₂ at 0.5 Å, O₄ at 1.2 Å, Bi₄O₂ at 1.8 Å, which ranks 0.23 J/m² behind: electron barrier 1.00 eV, hole barrier 2.20 eV, dipole +1.18 eV and work of separation 1.07 J/m², with a bare ionisation energy of 5.63 eV for Bi₁₂SiO₂₀ and Si–O nearest across (its joined cell's furthest atom, of O, moved 0.98 Å; less sure, for a rearranged bare slab)"], "bonding": "shortest distance across 1.73 Å (Si–O, the film's atom first); contacts within 1.17 times their covalent radii and 0.7 Å of both atoms' shortest: Si–O 3.9 per nm² at 1.73–1.77 Å, Rh–O 2.0 per nm² at 2.21–2.33 Å, Rh–Bi 3.0 per nm² at 2.63–2.95 Å", "structure": {"cell_A": [[10.07, 0.0, 0.0], [0.0, 10.07, 0.0], [0.0, 0.0, 44.8]], "symbols": "O O Bi Bi Bi Bi O O O O O O O O Bi Bi Bi Bi O O O O Bi Bi O O Si O O Bi Bi O O O O Bi Bi Bi Bi O O O O O O O O Bi Bi Bi Bi O O O O Bi Bi O O Si O O Bi Bi O O O O Bi Bi Bi Bi O O O O O O O O Bi Bi Bi Bi O O O O Bi Bi O O Si O O Bi Bi O O O O Bi Bi Bi Bi O O O O O O O O Bi Bi Bi Bi O O O O Bi Bi O O Si O O Bi Bi O O Rh Si Si Rh Rh Si Si Rh Rh Si Si Rh Rh Si Si Rh Rh Si Si Rh Rh Si Si Rh Rh Si Si Rh Rh Si Si Rh Rh Si Si Rh Rh Si Si Rh Rh Si Si Rh Rh Si Si Rh Rh Si Si Rh Rh Si Si Rh Rh Si Si Rh Rh Si Si Rh Rh Si Si Rh Rh Si Si Rh Rh Si Si Rh Rh Si Si Rh Rh Si Si Rh Rh Si Si Rh Rh Si Si Rh Rh Si Si Rh Rh Si Si Rh", "substrate_atoms": 132, "positions_from_the_learned_potential_A": [[6.63, 5.03, 6.63], [3.43, 5.04, 6.63], [6.82, 9.82, 7.13], [3.25, 0.26, 7.13], [4.97, 6.69, 7.07], [5.09, 3.38, 7.07], [7.86, 7.98, 7.44], [2.21, 2.1, 7.45], [9.87, 3.73, 7.57], [0.2, 6.36, 7.56], [4.95, 1.27, 7.8], [5.12, 8.81, 7.79], [3.08, 7.05, 8.27], [6.98, 3.03, 8.27], [9.78, 8.18, 8.38], [0.28, 1.9, 8.38], [1.93, 5.15, 8.14], [8.12, 4.93, 8.14], [2.47, 9.9, 9.0], [7.6, 0.17, 9.0], [5.77, 6.12, 9.1], [4.3, 3.95, 9.11], [3.26, 8.15, 10.1], [6.81, 1.93, 10.1], [1.31, 2.55, 10.15], [8.75, 7.52, 10.14], [5.03, 5.04, 10.12], [8.76, 2.58, 10.4], [1.31, 7.5, 10.4], [6.82, 8.32, 10.41], [3.25, 1.75, 10.41], [6.08, 4.23, 11.07], [3.99, 5.86, 11.06], [2.44, 0.16, 11.63], [7.63, 9.91, 11.63], [1.83, 4.89, 12.01], [8.24, 5.18, 12.01], [9.92, 1.76, 12.08], [0.15, 8.31, 12.08], [3.05, 3.05, 12.24], [7.02, 7.02, 12.24], [4.9, 8.73, 12.72], [5.17, 1.34, 12.72], [9.94, 6.38, 12.81], [0.13, 3.69, 12.81], [8.08, 1.99, 13.3], [1.99, 8.08, 13.3], [4.89, 3.28, 13.46], [5.18, 6.79, 13.46], [6.86, 0.15, 13.53], [3.21, 9.92, 13.53], [7.51, 4.9, 13.94], [2.56, 5.17, 13.94], [0.95, 0.95, 14.33], [9.12, 9.12, 14.33], [8.31, 3.21, 15.14], [1.76, 6.86, 15.14], [6.38, 7.59, 15.15], [3.69, 2.48, 15.15], [0.0, 0.0, 15.28], [3.69, 7.59, 15.42], [6.38, 2.48, 15.42], [1.76, 3.21, 15.43], [8.31, 6.86, 15.43], [0.95, 9.12, 16.24], [9.12, 0.95, 16.24], [7.51, 5.17, 16.62], [2.56, 4.9, 16.62], [6.86, 9.92, 17.04], [3.21, 0.15, 17.04], [4.89, 6.79, 17.11], [5.18, 3.28, 17.11], [8.08, 8.08, 17.27], [1.99, 1.99, 17.27], [9.94, 3.69, 17.76], [0.13, 6.38, 17.76], [4.9, 1.34, 17.84], [5.17, 8.73, 17.84], [3.05, 7.02, 18.33], [7.02, 3.05, 18.33], [9.92, 8.31, 18.49], [0.15, 1.76, 18.49], [1.83, 5.18, 18.56], [8.24, 4.89, 18.56], [2.48, 9.94, 18.98], [7.59, 0.13, 18.98], [5.99, 5.99, 19.37], [4.08, 4.08, 19.37], [3.28, 8.24, 20.17], [6.79, 1.83, 20.17], [1.34, 2.56, 20.19], [8.73, 7.51, 20.19], [5.04, 5.04, 20.32], [8.73, 2.56, 20.45], [1.34, 7.51, 20.45], [6.79, 8.24, 20.46], [3.28, 1.83, 20.46], [5.98, 4.09, 21.29], [4.09, 5.97, 21.3], [2.57, 0.15, 21.69], [7.54, 9.94, 21.67], [1.9, 4.86, 21.99], [8.23, 5.26, 22.07], [9.86, 1.79, 22.09], [0.11, 8.38, 22.04], [3.13, 3.07, 22.38], [6.98, 7.05, 22.37], [4.88, 8.68, 22.92], [5.15, 1.26, 22.91], [9.94, 6.44, 22.83], [0.11, 3.75, 22.76], [8.01, 2.03, 23.27], [1.97, 8.16, 23.26], [5.08, 3.23, 23.6], [5.06, 6.75, 23.65], [6.92, 0.18, 23.69], [3.28, 9.92, 23.65], [7.53, 4.96, 24.08], [2.58, 5.29, 23.97], [0.91, 1.16, 24.35], [9.34, 9.11, 24.18], [8.22, 3.18, 25.32], [1.65, 6.94, 25.0], [6.27, 7.32, 25.59], [3.78, 2.9, 25.46], [0.03, 0.06, 25.15], [3.59, 7.6, 25.34], [6.37, 2.16, 25.39], [1.63, 3.24, 25.05], [8.34, 6.66, 25.41], [1.14, 9.32, 26.08], [8.86, 0.85, 25.93], [0.96, 6.92, 38.17], [8.66, 7.18, 38.17], [10.0, 4.95, 37.48], [9.66, 9.21, 37.25], [1.74, 5.57, 35.8], [0.16, 7.33, 35.82], [2.78, 7.58, 34.93], [9.17, 5.36, 34.82], [0.99, 6.95, 33.41], [8.6, 7.19, 33.33], [9.99, 4.94, 32.5], [9.63, 9.16, 32.4], [1.74, 5.57, 31.02], [0.19, 7.35, 30.92], [2.84, 7.56, 29.97], [9.17, 5.36, 30.04], [1.01, 6.89, 28.61], [8.5, 7.14, 28.49], [10.06, 4.9, 27.8], [9.64, 9.09, 27.96], [2.97, 0.87, 38.17], [0.6, 1.14, 38.17], [1.94, 8.98, 37.48], [1.6, 3.17, 37.25], [3.76, 9.6, 35.8], [2.17, 1.29, 35.82], [4.8, 1.53, 34.93], [1.12, 9.39, 34.82], [3.0, 0.91, 33.41], [0.54, 1.15, 33.33], [1.96, 8.97, 32.47], [1.6, 3.12, 32.4], [3.8, 9.63, 30.97], [2.24, 1.33, 30.88], [4.83, 1.56, 29.92], [1.24, 9.38, 30.07], [3.03, 0.93, 28.49], [0.55, 1.16, 28.58], [1.97, 9.02, 27.62], [1.56, 3.15, 27.67], [7.0, 8.93, 38.17], [4.63, 9.2, 38.17], [5.97, 6.96, 37.48], [5.63, 1.16, 37.25], [7.78, 7.58, 35.8], [6.2, 9.35, 35.82], [8.83, 9.59, 34.93], [5.15, 7.38, 34.82], [7.03, 8.96, 33.41], [4.57, 9.2, 33.33], [5.97, 6.96, 32.48], [5.62, 1.12, 32.4], [7.75, 7.6, 30.97], [6.18, 9.36, 30.82], [8.82, 9.6, 30.08], [5.14, 7.37, 29.91], [6.94, 8.93, 28.48], [4.62, 9.3, 28.22], [5.98, 6.94, 27.25], [5.77, 1.25, 27.39], [9.01, 2.89, 38.17], [6.64, 3.15, 38.17], [7.99, 0.92, 37.48], [7.64, 5.18, 37.25], [9.8, 1.54, 35.8], [8.21, 3.31, 35.82], [0.77, 3.55, 34.93], [7.16, 1.33, 34.82], [9.04, 2.92, 33.41], [6.58, 3.16, 33.33], [7.97, 0.92, 32.48], [7.62, 5.14, 32.4], [9.8, 1.54, 31.0], [8.19, 3.3, 30.92], [0.78, 3.55, 30.07], [7.15, 1.32, 30.0], [8.97, 2.85, 28.61], [6.54, 3.17, 28.39], [8.16, 0.79, 27.52], [7.7, 5.13, 27.56], [4.99, 4.9, 38.17], [2.61, 5.17, 38.17], [3.96, 2.94, 37.48], [3.62, 7.2, 37.25], [5.77, 3.56, 35.8], [4.19, 5.32, 35.82], [6.81, 5.56, 34.93], [3.13, 3.35, 34.82], [5.01, 4.94, 33.41], [2.55, 5.18, 33.33], [3.97, 2.94, 32.48], [3.62, 7.15, 32.38], [5.75, 3.58, 30.95], [4.18, 5.35, 30.81], [6.78, 5.57, 29.99], [3.15, 3.38, 29.98], [5.0, 4.92, 28.42], [2.63, 5.18, 28.25], [3.94, 2.87, 27.17], [3.62, 7.28, 27.48]], "relaxed_positions_A": [[6.63, 5.03, 6.63], [3.43, 5.04, 6.63], [6.82, 9.82, 7.13], [3.25, 0.26, 7.13], [4.97, 6.69, 7.07], [5.09, 3.38, 7.07], [7.86, 7.98, 7.44], [2.21, 2.1, 7.45], [9.87, 3.73, 7.57], [0.2, 6.36, 7.56], [4.95, 1.27, 7.8], [5.12, 8.81, 7.79], [3.08, 7.05, 8.27], [6.98, 3.03, 8.27], [9.78, 8.18, 8.38], [0.28, 1.9, 8.38], [1.93, 5.15, 8.14], [8.12, 4.93, 8.14], [2.47, 9.9, 9.0], [7.6, 0.17, 9.0], [5.77, 6.12, 9.1], [4.3, 3.95, 9.11], [3.26, 8.15, 10.1], [6.81, 1.93, 10.1], [1.31, 2.55, 10.15], [8.75, 7.52, 10.14], [5.03, 5.04, 10.12], [8.76, 2.58, 10.4], [1.31, 7.5, 10.4], [6.82, 8.32, 10.41], [3.25, 1.75, 10.41], [6.08, 4.23, 11.07], [3.99, 5.86, 11.06], [2.44, 0.16, 11.63], [7.63, 9.91, 11.63], [1.83, 4.89, 12.01], [8.24, 5.18, 12.01], [9.92, 1.76, 12.08], [0.15, 8.31, 12.08], [3.05, 3.05, 12.24], [7.02, 7.02, 12.24], [4.9, 8.73, 12.72], [5.17, 1.34, 12.72], [9.94, 6.38, 12.81], [0.13, 3.69, 12.81], [8.08, 1.99, 13.3], [1.99, 8.08, 13.3], [4.89, 3.28, 13.46], [5.18, 6.79, 13.46], [6.86, 0.15, 13.53], [3.21, 9.92, 13.53], [7.51, 4.9, 13.94], [2.56, 5.17, 13.94], [0.95, 0.95, 14.33], [9.12, 9.12, 14.33], [8.31, 3.21, 15.14], [1.76, 6.86, 15.14], [6.38, 7.59, 15.15], [3.69, 2.48, 15.15], [0.0, 0.0, 15.28], [3.69, 7.59, 15.42], [6.38, 2.48, 15.42], [1.76, 3.21, 15.43], [8.31, 6.86, 15.43], [0.95, 9.12, 16.24], [9.12, 0.95, 16.24], [7.51, 5.17, 16.62], [2.56, 4.9, 16.62], [6.86, 9.92, 17.04], [3.21, 0.15, 17.04], [4.89, 6.79, 17.11], [5.18, 3.28, 17.11], [8.08, 8.08, 17.27], [1.99, 1.99, 17.27], [9.94, 3.69, 17.76], [0.13, 6.38, 17.76], [4.9, 1.34, 17.84], [5.17, 8.73, 17.84], [3.05, 7.02, 18.33], [7.02, 3.05, 18.33], [9.92, 8.31, 18.49], [0.15, 1.76, 18.49], [1.83, 5.18, 18.56], [8.24, 4.89, 18.56], [2.48, 9.94, 18.98], [7.59, 0.13, 18.98], [5.99, 5.99, 19.37], [4.08, 4.08, 19.37], [3.28, 8.24, 20.17], [6.79, 1.83, 20.17], [1.34, 2.56, 20.19], [8.73, 7.51, 20.19], [5.04, 5.04, 20.32], [8.73, 2.56, 20.45], [1.34, 7.51, 20.45], [6.79, 8.24, 20.46], [3.28, 1.83, 20.46], [6.0, 4.09, 21.27], [4.08, 5.98, 21.28], [2.59, 0.15, 21.68], [7.53, 9.95, 21.65], [1.93, 4.85, 21.96], [8.24, 5.28, 22.07], [9.86, 1.8, 22.11], [0.1, 8.39, 22.05], [3.15, 3.08, 22.33], [7.0, 7.06, 22.35], [4.89, 8.68, 22.9], [5.16, 1.29, 22.92], [9.93, 6.46, 22.85], [0.14, 3.76, 22.78], [8.02, 2.05, 23.24], [1.95, 8.18, 23.25], [5.13, 3.24, 23.63], [5.07, 6.75, 23.66], [6.94, 0.2, 23.68], [3.31, 9.91, 23.65], [7.54, 4.98, 24.05], [2.62, 5.33, 23.91], [0.92, 1.18, 24.36], [9.34, 9.18, 24.14], [8.27, 3.24, 25.32], [1.67, 6.94, 24.96], [6.26, 7.31, 25.61], [3.84, 2.93, 25.48], [0.04, 0.09, 25.15], [3.61, 7.61, 25.27], [6.4, 2.23, 25.36], [1.69, 3.23, 25.01], [8.34, 6.68, 25.44], [1.16, 9.31, 26.05], [8.88, 0.88, 25.95], [0.88, 6.91, 38.21], [8.58, 7.17, 38.21], [9.92, 4.94, 37.52], [9.58, 9.2, 37.29], [1.67, 5.56, 35.84], [0.08, 7.33, 35.86], [2.71, 7.57, 34.97], [9.1, 5.35, 34.86], [0.91, 6.94, 33.45], [8.52, 7.18, 33.37], [9.91, 4.94, 32.52], [9.55, 9.16, 32.43], [1.67, 5.53, 31.05], [0.12, 7.34, 30.94], [2.79, 7.55, 30.01], [9.13, 5.36, 30.04], [1.0, 6.88, 28.66], [8.45, 7.13, 28.49], [10.05, 4.89, 27.8], [9.61, 9.03, 27.91], [2.9, 0.87, 38.21], [0.52, 1.13, 38.21], [1.87, 8.97, 37.52], [1.53, 3.16, 37.29], [3.68, 9.59, 35.84], [2.1, 1.29, 35.86], [4.72, 1.53, 34.97], [1.04, 9.38, 34.86], [2.92, 0.9, 33.45], [0.46, 1.14, 33.37], [1.87, 8.97, 32.5], [1.52, 3.11, 32.44], [3.71, 9.59, 31.0], [2.16, 1.32, 30.88], [4.74, 1.54, 29.99], [1.16, 9.38, 30.04], [3.0, 0.93, 28.49], [0.52, 1.15, 28.57], [1.93, 8.99, 27.61], [1.52, 3.15, 27.63], [6.92, 8.92, 38.21], [4.55, 9.19, 38.21], [5.9, 6.96, 37.52], [5.55, 1.15, 37.29], [7.71, 7.58, 35.84], [6.12, 9.34, 35.86], [8.75, 9.58, 34.97], [5.07, 7.37, 34.86], [6.95, 8.96, 33.45], [4.49, 9.2, 33.37], [5.88, 6.95, 32.5], [5.54, 1.12, 32.43], [7.68, 7.57, 30.99], [6.12, 9.34, 30.84], [8.76, 9.56, 30.05], [5.09, 7.35, 29.9], [6.89, 8.91, 28.51], [4.6, 9.31, 28.21], [5.95, 6.9, 27.26], [5.79, 1.21, 27.36], [8.94, 2.88, 38.21], [6.57, 3.15, 38.21], [7.91, 0.91, 37.52], [7.57, 5.18, 37.29], [9.72, 1.54, 35.84], [8.14, 3.3, 35.86], [0.69, 3.54, 34.97], [7.08, 1.33, 34.86], [8.97, 2.92, 33.45], [6.51, 3.16, 33.37], [7.89, 0.91, 32.51], [7.54, 5.14, 32.43], [9.72, 1.51, 31.01], [8.12, 3.29, 30.92], [0.73, 3.53, 30.09], [7.08, 1.31, 29.99], [8.94, 2.85, 28.64], [6.5, 3.15, 28.4], [8.14, 0.75, 27.52], [7.72, 5.09, 27.54], [4.91, 4.89, 38.21], [2.54, 5.16, 38.21], [3.88, 2.93, 37.52], [3.54, 7.19, 37.29], [5.69, 3.55, 35.84], [4.11, 5.31, 35.86], [6.74, 5.55, 34.97], [3.06, 3.34, 34.86], [4.94, 4.93, 33.45], [2.48, 5.17, 33.37], [3.88, 2.93, 32.5], [3.54, 7.15, 32.43], [5.68, 3.55, 30.97], [4.13, 5.34, 30.82], [6.73, 5.54, 30.0], [3.1, 3.37, 29.96], [4.97, 4.91, 28.41], [2.61, 5.17, 28.22], [3.94, 2.85, 27.2], [3.6, 7.28, 27.46]], "largest_force_eV_per_A": 0.072}, "notes_on_the_results": {"warnings": ["The comparison with measurements had no search of the whole zone, and took every spin–orbit shift from r²SCAN, so it doesn't test how the edges of Bi₁₂SiO₂₀ are found here."]}, "run_times": ["structure search with the learned potential PET-MAD and D3 (232 atoms): 1,239 s on 16 vCPUs (AMD EPYC).", "r²SCAN+rVV10 potentials and edges of a bulk crystal in our DFT code (33 atoms): 11 s on 16 vCPUs (AMD EPYC).", "HSE06 band edges of a bulk crystal in our DFT code (33 atoms): 18 s on 60 vCPUs (AMD EPYC).", "r²SCAN+rVV10 relaxation of a slab in our DFT code, 5 runs (100 to 232 atoms): 127 to 1,531 s each on 16 vCPUs (AMD EPYC, Intel Xeon).", "r²SCAN+rVV10 single point of a slab in our DFT code, 2 runs (232 atoms): 397 to 602 s each on 60 vCPUs (Intel Xeon).", "r²SCAN+rVV10 single point of a slab in our DFT code, 3 runs (100 to 132 atoms): 170 to 288 s each on 16 vCPUs (Intel Xeon).", "HSE06 band edges of Bi₁₂SiO₂₀, at listed points and over the zone, in our DFT code (33 atoms): 38 s on 16 vCPUs (AMD EPYC).", "HSE06 band edges of Bi₁₂SiO₂₀ over the zone, without and with spin–orbit coupling, each started from r²SCAN, in our DFT code (33 atoms): 369 s on 16 vCPUs (Intel Xeon)."]}